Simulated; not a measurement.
{"series": "Local modes of an interstitial F paired with another defect, in 4H-SiC", "what_changes": "the partner, with the pair's charge", "about": "These values are gathered from the members' own records, and the series may have further members that aren't given here. A pair of members is compared in the methods that have both. The methods disagree on it if two put it in opposite orders, each by more than any stated margin, and it's otherwise too close to tell if one is within that margin. Signs are counted likewise. A percentage is null where the mean size is within the margin. Agreement between methods doesn't show that they're right.", "quantities": [{"quantity": "the harmonic wavenumber of the highest local vibrational mode of the defect's light atoms and their neighbours, in cm⁻¹", "methods_and_checks": ["Plane-wave PAW DFT in VASP, by finite displacements, in cells of 64 to 224 sites. Each method relaxes the defect itself, on one fixed lattice. A mode counts as local only outside the host's phonon bands, so a defect with none may still vibrate faster than one whose mode lies in a gap between them. Another method's value is for the mode that is highest in r²SCAN, though it may not be that method's own highest. It's r²SCAN's value times their ratio, which may be from a smaller cell or fewer k-points. A small v is a vacancy. For modes of heavier atoms, r²SCAN passed a check against 45 measured lines in semiconductors, with none in an oxide. It found no mode for one. Its harmonic values of the rest were 2.0% off on average and 9% at worst, and its changes between defects in one host were 8% off, with the right sign in 269 of the 270 that were over 3%. HSE06 was about 2% off, and PBEsol and RPBE 3 to 4% too low."], "members": [{"member": "v_Si–F_i(-1)", "note": "In r²SCAN no such mode was found. Its spin is undecided."}, {"member": "v_Si–F_i(-2)", "note": "In r²SCAN it lies 1% above the host's phonon bands, but so near them that the longest longitudinal optical waves, which the cell lacks, may reach it. The light atom with the largest share is F (31%), which is nearest to C at 1.43 Å.", "r²SCAN": 968.0, "HSE06": 1040.0, "PBEsol": 953.0, "RPBE": 935.0}, {"member": "v_Si–F_i(-3)", "note": "In r²SCAN it lies 5% above the host's phonon bands, but so near them that the longest longitudinal optical waves, which the cell lacks, may reach it. The light atom with the largest share is F (37%), which is nearest to C at 1.41 Å.", "r²SCAN": 1003.0, "HSE06": 1072.0, "PBEsol": 992.0, "RPBE": 970.0}, {"member": "Be_Si–F_i(-1)", "note": "In r²SCAN it lies 4% above the host's phonon bands, but so near them that the longest longitudinal optical waves, which the cell lacks, may reach it. The light atom with the largest share is F (40%), which is nearest to C at 1.45 Å and Be at 1.54 Å.", "r²SCAN": 994.0, "HSE06": 1042.0, "PBEsol": 974.0, "RPBE": 951.0}, {"member": "B_C–F_i(0)", "note": "In r²SCAN it lies 5% above the host's phonon bands, but so near them that the longest longitudinal optical waves, which the cell lacks, may reach it. The light atom with the largest share is F (39%), which is nearest to B at 1.48 Å and Si at 1.63 Å.", "r²SCAN": 1002.0, "HSE06": 1021.0, "PBEsol": 991.0, "RPBE": 983.0}, {"member": "B_Si–F_i(0)", "note": "In r²SCAN it lies 1% above the host's phonon bands, but so near them that the longest longitudinal optical waves, which the cell lacks, may reach it. It's mostly a motion of the atoms about the light ones. Its form may be metastable in r²SCAN.", "r²SCAN": 968.0, "HSE06": 981.0, "PBEsol": 947.0, "RPBE": 950.0}, {"member": "F_i–F_i(0)", "note": "In r²SCAN it lies in the gap between the host's phonon bands, from 627 to 740 cm⁻¹. The light atom with the largest share is F (29%), which is nearest to C at 1.57 Å and Si at 1.67 Å.", "r²SCAN": 704.0, "HSE06": 711.0, "PBEsol": 679.0, "RPBE": 677.0}, {"member": "Mg_Si–F_i(-1)", "note": "In r²SCAN it lies 8% above the host's phonon bands. The light atom with the largest share is F (50%), which is nearest to C at 1.43 Å and Mg at 1.77 Å. Its structure changed much as it was relaxed.", "r²SCAN": 1033.0, "HSE06": 1092.0, "PBEsol": 996.0, "RPBE": 987.0}, {"member": "Mg_Si–F_i(0)", "note": "In r²SCAN it lies 2% above the host's phonon bands, but so near them that the longest longitudinal optical waves, which the cell lacks, may reach it. It's mostly a motion of the atoms about the light ones.", "r²SCAN": 976.0, "HSE06": 983.0, "PBEsol": 953.0, "RPBE": 962.0}, {"member": "Al_Si–F_i(0)", "note": "In r²SCAN it lies 2% above the host's phonon bands, but so near them that the longest longitudinal optical waves, which the cell lacks, may reach it. The light atom with the largest share is F (34%), which is nearest to C at 1.45 Å and Al at 1.72 Å.", "r²SCAN": 977.0, "HSE06": 1022.0, "PBEsol": 953.0}, {"member": "S_C–F_i(+1)", "note": "In r²SCAN it lies in the gap between the host's phonon bands, from 627 to 740 cm⁻¹. It's mostly a motion of the atoms about the light ones.", "r²SCAN": 709.0, "HSE06": 719.0, "PBEsol": 704.0, "RPBE": 705.0}, {"member": "S_C–F_i(0)", "note": "In r²SCAN no such mode was found."}, {"member": "Sc_Si–F_i(+1)", "note": "In r²SCAN no such mode was found."}, {"member": "Sc_Si–F_i(-2)", "note": "In r²SCAN it lies 10% above the host's phonon bands. It's mostly a motion of the atoms about the light ones.", "r²SCAN": 1056.0, "HSE06": 1060.0, "PBEsol": 1035.0, "RPBE": 1042.0}, {"member": "Sc_Si–F_i(0)", "note": "In r²SCAN it lies 8% above the host's phonon bands. The light atom with the largest share is F (52%), which is nearest to C at 1.43 Å and Sc at 1.87 Å.", "r²SCAN": 1034.0, "HSE06": 1087.0, "PBEsol": 1009.0, "RPBE": 987.0}, {"member": "Ti_Si–F_i(+1)", "note": "In r²SCAN it lies 5% above the host's phonon bands, but so near them that the longest longitudinal optical waves, which the cell lacks, may reach it. The light atom with the largest share is F (50%), which is nearest to C at 1.44 Å and Ti at 1.85 Å.", "r²SCAN": 1001.0, "HSE06": 1045.0, "PBEsol": 965.0, "RPBE": 951.0}, {"member": "V_Si–F_i(+1)", "note": "In r²SCAN no such mode was found. The defect's other atoms may have a mode that lies higher, and above the bands."}, {"member": "V_Si–F_i(+2)", "note": "In r²SCAN no such mode was found."}, {"member": "Ga_Si–F_i(0)", "note": "In r²SCAN no such mode was found."}], "agreement": {"margin": 10.0, "all methods": {"on_each_member's_sign": {"agree": 13, "disagree": 0}, "on_each_pair's_order": {"agree": 49, "disagree": 11, "too_close_to_tell": 18}}, "HSE06 against r²SCAN": {"on_each_member's_sign": {"agree": 13, "disagree": 0}, "on_each_pair's_order": {"agree": 57, "disagree": 4, "too_close_to_tell": 17}, "mean_difference": 34.6, "mean_absolute_difference_as_percent_of_the_mean_size": 3.6, "mean_absolute_difference_in_changes_between_members_as_percent_of_their_mean_size": 27.5}, "PBEsol against r²SCAN": {"on_each_member's_sign": {"agree": 13, "disagree": 0}, "on_each_pair's_order": {"agree": 62, "disagree": 0, "too_close_to_tell": 16}, "mean_difference": -21.1, "mean_absolute_difference_as_percent_of_the_mean_size": 2.2, "mean_absolute_difference_in_changes_between_members_as_percent_of_their_mean_size": 9.9}, "RPBE against r²SCAN": {"on_each_member's_sign": {"agree": 12, "disagree": 0}, "on_each_pair's_order": {"agree": 48, "disagree": 2, "too_close_to_tell": 16}, "mean_difference": -29.0, "mean_absolute_difference_as_percent_of_the_mean_size": 3.0, "mean_absolute_difference_in_changes_between_members_as_percent_of_their_mean_size": 16.0}}}]}